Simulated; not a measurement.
{"title": "C dissolved in Pd, between its sites and at its vacancies", "series": ["C in elemental metals, at vacancies", "C in elemental metals, between the sites", "Light impurities in Pd, at vacancies", "Light impurities in Pd, between the sites"], "method": "Plane-wave PAW DFT in VASP 6.6.1, in a neutral periodic cell of the ideal crystal, of fixed size, with no spin–orbit coupling. The supercells have no spin, though PBEsol tested the guest's main structures for a moment. The learned potentials PET-OMat-S 1.0 and PET-MAD-S 1.6 proposed structures and shaped the optimiser's steps, and give none of the values. r²SCAN relaxed them with quicker settings: a coarse 2×2×2 k-mesh, a smearing of 0.2 eV, a cutoff of 400 eV, and softer PAW datasets, some with fewer semicore shells. Those also gave the guest's force constants, by central differences with the host held still. Its final energies are single points at 500 eV, with the recommended or harder datasets, on a 5×5×5 mesh in the coarse mesh's density (Harris's energy), extrapolated from a smearing of 0.1 eV to none. For those each structure was given any symmetry that it had within 0.1 Å, and stretched to those datasets' lattice, which was relaxed at 800 eV. r²SCAN+rVV10, PBEsol and RPBE gave single points at those structures on the coarse mesh, stretched to each one's own lattice (for r²SCAN+rVV10 only to first order, by the pressure), and take r²SCAN's correction for the mesh and its force constants. Each relaxed its own gases and elements.", "search": "Each potential relaxed the guest from starts all over the crystal and within 2.8 Å of each vacancy, and shook the lowest forms. r²SCAN screened the unlike low ones by single points, and relaxed the likeliest. A lower form can be missed, and the guest meets no other defect or guest. Twenty random cases were searched again, harder and from another seed but with the same potentials. They gave no lower interstitial, and one trap that was 0.04 eV lower. ", "definitions": "A solution energy is that of putting one guest atom in the crystal, in the lowest form found, and is positive where that costs energy. It's static unless it has the zero-point energies, of the guest and the gas alone. At a vacancy the guest may take the empty site or lie beside it, and the removed atom joins the host. A binding energy is that gained when an interstitial guest meets a vacancy that is already there. A solubility is the guests per host atom in equilibrium with 1 bar of each named gas, for an ideal gas and guests that don't meet. Above about −2 it only says how far the guest's activity must fall for the solution to be dilute, and any compound that the guest forms with the host would cap it. Values at a temperature count the guest's own harmonic vibrations and its equivalent places, but not the host's vibrations, expansion, melting or changes of phase, which can be worth a decade or two. A relaxation volume is the defect's swelling of the crystal at a fixed shape: the rise in the cell's pressure times its volume, over the bulk modulus for an even scaling of the perfect crystal. A free crystal's can differ much where the crystal is anisotropic or its atoms shift under pressure, and a small one even in sign. The strain energy is roughly what the even swelling would release, and hasn't been taken off.", "known_errors": "The main method was set against measurements of B, C, N or O in metals, few of which are the metals of chips: 4 heats of solution were off by 35% on average (0.32 eV, at worst 0.76, and 1 too high), and their changes between hosts by 29%, with the right sign in 3 of the 3 large ones; 3 heats of solution under −2 eV were off by 3% on average (0.18 eV, at worst 0.25, and 2 too high), and their changes between hosts by 15%, with the right sign in 2 of the 2 large ones; 3 solubilities were off by 1.6 decades on average (at worst 1.6, and 1 too high). That missed our marks for the heats of solution. Any other quantity here is unchecked. In tests, a still finer mesh moved solution and binding energies by up to 0.07 eV (6%) in eight cases, harder datasets at 600 eV by up to 0.04 eV (1%) in six, and a self-consistent density moved five solution energies by up to 0.03 eV (1%). Seventeen metals' vacancies were within 3% of a second program's. The fine mesh's own correction can be 0.6 eV (20 to 60%), so the other methods, which borrow it, aren't wholly independent. The cell's size wasn't tested. Relaxation volumes come from the coarse mesh, and were up to 12% off for five interstitials, and probably about 20% for copper's vacancy, though one doubtful test gave 50%.", "doubts": ["With spin, r²SCAN makes this crystal ferromagnetic, though PBEsol doesn't. These runs leave that out."], "host": {"name": "Pd", "structure": "face-centred cubic", "space_group": "Fm-3m (225)", "r²SCAN lattice constants, Å": [3.915, 3.915, 3.915], "r²SCAN bulk modulus, under a uniform stretch with no relaxation, GPa": 184, "supercell": "108 sites, about 12 Å or more from their images"}, "forms": {"as an interstitial": {"solution energy, eV": {"from diamond": {"static": {"r²SCAN": 0.39, "r²SCAN+rVV10": 0.42, "PBEsol": 0.36, "RPBE": 0.39}}, "from CH₄, leaving H₂": {"static": {"r²SCAN": 1.73, "r²SCAN+rVV10": 1.64, "PBEsol": 1.65, "RPBE": 1.83}, "with zero-point energies": {"r²SCAN": 1.16, "r²SCAN+rVV10": 1.07, "PBEsol": 1.09, "RPBE": 1.28}}}, "agreement": "r²SCAN, r²SCAN+rVV10, PBEsol and RPBE put the static solution energy from diamond from 0.36 to 0.42 eV, a spread of 15% of r²SCAN's value.", "log₁₀ of the solubility in this form": {"under CH₄ and H₂": {"100 °C": {"r²SCAN": -12.6, "r²SCAN+rVV10": -11.3, "PBEsol": -11.7, "RPBE": -14.2}, "400 °C": {"r²SCAN": -4.6, "r²SCAN+rVV10": -3.9, "PBEsol": -4.1, "RPBE": -5.5}, "800 °C": {"r²SCAN": -0.6, "r²SCAN+rVV10": -0.2, "PBEsol": -0.3, "RPBE": -1.2}}}, "r²SCAN's lowest form": {"form": "The guest lies 1.96 Å from the nearest site, which is one of Pd.", "guest's nearest atoms' distances, Å": {"Pd": [2.02, 2.02, 2.02, 2.02, 2.02, 2.02]}, "guest's Bader charge, e": -0.33, "guest's Bader volume, Å³": 6.4, "quanta of the guest's vibrations, meV": [62, 62, 62], "relaxation volume, Å³": 8.5, "strain energy of the fixed cell, eV": 0.03, "atoms around the guest (x y z from it, Å)": "Pd 0.00 0.00 -2.02; Pd 0.00 0.00 2.02; Pd -2.02 0.00 0.00; Pd 2.02 0.00 0.00; Pd 0.00 -2.02 0.00; Pd 0.00 2.02 0.00; Pd -1.99 -1.99 -1.99; Pd -1.99 1.99 -1.99; Pd 1.99 -1.99 -1.99; Pd 1.99 1.99 -1.99; Pd -1.99 -1.99 1.99; Pd -1.99 1.99 1.99; Pd 1.99 -1.99 1.99; Pd 1.99 1.99 1.99"}}, "at a vacancy": {"lone vacancy's formation energy, eV": {"r²SCAN": 1.2, "r²SCAN+rVV10": 1.35, "PBEsol": 1.44, "RPBE": 1.02}, "solution energy, with the making of the vacancy, eV": {"from diamond": {"static": {"r²SCAN": 1.54, "r²SCAN+rVV10": 1.72, "PBEsol": 1.78, "RPBE": 1.38}}, "from CH₄, leaving H₂": {"static": {"r²SCAN": 2.88, "r²SCAN+rVV10": 2.94, "PBEsol": 3.07, "RPBE": 2.83}, "with zero-point energies": {"r²SCAN": 2.32, "r²SCAN+rVV10": 2.38, "PBEsol": 2.52, "RPBE": 2.28}}}, "binding energy, eV": {"static": {"r²SCAN": 0.05, "r²SCAN+rVV10": 0.05, "PBEsol": 0.02, "RPBE": 0.03}, "with zero-point energies": {"r²SCAN": 0.04, "r²SCAN+rVV10": 0.04, "PBEsol": 0.01, "RPBE": 0.02}}, "agreement": "r²SCAN, r²SCAN+rVV10, PBEsol and RPBE put the static binding energy from 0.02 to 0.05 eV, a spread of 60% of r²SCAN's value.", "note": "The guest is hardly bound, or repelled, at the places tried near that vacancy, and one further off may bind it more.", "log₁₀ of the vacancies per host atom that would trap half of the guests": {"100 °C": {"r²SCAN": -1.3, "r²SCAN+rVV10": -1.3, "PBEsol": -0.9, "RPBE": -1.0}, "400 °C": {"r²SCAN": -1.0, "r²SCAN+rVV10": -1.0, "PBEsol": -0.8, "RPBE": -0.9}, "800 °C": {"r²SCAN": -0.9, "r²SCAN+rVV10": -0.9, "PBEsol": -0.8, "RPBE": -0.8}}, "log₁₀ of the solubility in this form, with vacancies in equilibrium": {"under CH₄ and H₂": {"100 °C": {"r²SCAN": -27.5, "r²SCAN+rVV10": -28.2, "PBEsol": -30.2, "RPBE": -27.0}, "400 °C": {"r²SCAN": -12.5, "r²SCAN+rVV10": -13.0, "PBEsol": -14.0, "RPBE": -12.3}, "800 °C": {"r²SCAN": -5.3, "r²SCAN+rVV10": -5.6, "PBEsol": -6.3, "RPBE": -5.2}}}, "in r²SCAN": {"form": "The guest lies 1.86 Å from the nearest site, which is one of Pd. Site with no atom of its own within 0.7 Å: Pd (2.1 Å from the guest).", "guest's nearest atoms' distances, Å": {"Pd": [1.95, 1.98, 1.98, 1.98, 1.98]}, "guest's Bader charge, e": -0.29, "guest's Bader volume, Å³": 7.9, "quanta of the guest's vibrations, meV": [60, 72, 72], "relaxation volume, Å³": 2.8, "strain energy of the fixed cell, eV": 0.0, "atoms around the guest (x y z from it, Å)": "Pd 0.00 0.00 1.95; Pd 0.00 -1.97 -0.16; Pd 0.00 1.97 -0.16; Pd -1.97 0.00 -0.16; Pd 1.97 0.00 -0.16; Pd -1.98 -1.98 1.87; Pd -1.98 1.98 1.87; Pd 1.98 -1.98 1.87; Pd 1.98 1.98 1.87; Pd -1.96 -1.96 -2.09; Pd -1.96 1.96 -2.09; Pd 1.96 -1.96 -2.09; Pd 1.96 1.96 -2.09"}}}, "run_times": ["a perfect crystal, relaxed in r²SCAN in VASP, 4 runs (1 to 2 atoms): 55 to 82 s each on 32 vCPUs (AMD EPYC).", "a perfect crystal, relaxed in PBEsol in VASP, 3 runs (1 to 2 atoms): 44 to 87 s each on 32 vCPUs (AMD EPYC).", "a perfect crystal, relaxed in RPBE in VASP, 3 runs (1 to 2 atoms): 35 to 67 s each on 32 vCPUs (AMD EPYC, Intel Xeon).", "a perfect crystal, relaxed in r²SCAN+rVV10 in VASP, 3 runs (1 to 2 atoms): 38 to 68 s each on 32 vCPUs (AMD EPYC).", "a reference gas, relaxed in r²SCAN in VASP, with its vibrations, 2 runs (2 to 5 atoms): 197 to 443 s each on 16 vCPUs (AMD EPYC).", "a reference gas, relaxed in PBEsol in VASP, with its vibrations, 2 runs (2 to 5 atoms): 195 to 223 s each on 16 vCPUs (AMD EPYC).", "a reference gas, relaxed in RPBE in VASP, with its vibrations, 2 runs (2 to 5 atoms): 90 to 269 s each on 16 vCPUs (AMD EPYC, Intel Xeon).", "a reference gas, relaxed in r²SCAN+rVV10 in VASP, with its vibrations, 2 runs (2 to 5 atoms): 550 to 2,214 s each on 16 vCPUs (AMD EPYC).", "single points in r²SCAN and r²SCAN+rVV10 in VASP, with Bader charges by critic2, and r²SCAN's levels on the fine mesh, 5 runs (107 to 109 atoms): 2,416 to 7,019 s each on 32 vCPUs (AMD EPYC, Intel Xeon).", "a PBEsol single point in VASP, on the coarse mesh, 5 runs (107 to 109 atoms): 579 to 874 s each on 16 vCPUs (AMD EPYC, Intel Xeon).", "a RPBE single point in VASP, on the coarse mesh, 5 runs (107 to 109 atoms): 672 to 1,295 s each on 16 vCPUs (AMD EPYC, Intel Xeon).", "a search for forms and paths with the learned potential PET-OMat-S 1.0, which only proposes structures (109 atoms): 574 s on 8 vCPUs (Intel Xeon).", "a search for forms and paths with the learned potential PET-MAD-S 1.6, which only proposes structures (109 atoms): 772 s on 8 vCPUs (Intel Xeon).", "the choice of the next runs, with any further paths from the learned potential PET-OMat-S 1.0, 3 runs: 1 to 2 s each on 4 vCPUs (AMD EPYC, Intel Xeon).", "a r²SCAN single point in VASP, to screen a proposed structure, 3 runs (109 atoms): 992 to 1,252 s each on 16 vCPUs (AMD EPYC).", "a r²SCAN relaxation in VASP, with the guest's force constants, 2 runs (108 to 109 atoms): 1,818 to 3,154 s each on 32 vCPUs (AMD EPYC).", "a r²SCAN search for a saddle in VASP, with the guest's force constants and a descent to its ends (109 atoms): 4,413 s on 32 vCPUs (AMD EPYC).", "PBEsol single points in VASP, with and without spin, 3 runs (108 to 109 atoms): 1,846 to 2,553 s each on 16 vCPUs (AMD EPYC, Intel Xeon).", "a search for single sites' forms with the learned potential PET-MAD-S 1.6, which only proposes structures (107 atoms): 170 s on 4 vCPUs (AMD EPYC).", "a search for single sites' forms with the learned potential PET-OMat-S 1.0, which only proposes structures (107 atoms): 77 s on 4 vCPUs (AMD EPYC).", "a r²SCAN relaxation in VASP (107 atoms): 1,907 s on 32 vCPUs (AMD EPYC).", "a search for the guest's forms at a vacancy with the learned potential PET-OMat-S 1.0, which only proposes structures (108 atoms): 162 s on 8 vCPUs (AMD EPYC).", "a search for the guest's forms at a vacancy with the learned potential PET-MAD-S 1.6, which only proposes structures (108 atoms): 297 s on 8 vCPUs (AMD EPYC)."]}